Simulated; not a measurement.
{"property": "how strain changes a point defect's energies", "host": "4H-SiC", "formula": "SiC", "defect": "Ti on a site of Si paired with an interstitial O", "symbol": "Ti_Si–O_i", "method": "Plane-wave PAW DFT, in a supercell of 400 sites with one k-point at Γ, Gaussian smearing of 0.01 eV and no symmetry, at 0 K and without vibrations, dispersion or spin–orbit coupling. Each charge starts from its own lowest site, structure and spin, which a search of many sites, rebonded shapes and random moves had found in r²SCAN and HSE06, without strain and with an older build. HSE06 relaxed the atoms to 0.005 eV/Å without strain, and to 0.01 at each strain of the series. DD-r²SCAN and r²SCAN each moved the atoms again, without strain. Each method has its own lattice and elastic constants, and its cutoff's middle is 510 eV in HSE06, 570 eV in DD-r²SCAN and 570 eV in r²SCAN. DD-r²SCAN is a dielectric-dependent global hybrid on r²SCAN, whose 15.1% of exact exchange is the inverse of r²SCAN's optical permittivity. G₀W₀ gives only the slope of the host's gap, on r²SCAN's orbitals and lattice and among 6×6×2 k-points. Each relaxed cell was searched for lower electronic states, with an open shell's net spin held. A strained one starts from the unstrained structure and magnetic order, so another form may come lower under strain. Dipoles come from the stress less the perfect supercell's, averaged over the defect's own symmetry. Charged formation energies have Kumagai and Oba's correction, with r²SCAN's static permittivity and its slope in the strain. Their dipoles take the band edge's own slope, in place of the program's estimated offset.", "known_error": "Against measurements, and as a share of their mean size, HSE06 missed the volumes of 12 dopants in Si, Ge, GaAs and diamond by 20% on average, the pressure shifts of 16 levels in Si, Ge, GaAs and InP by 19%, and the traceless dipoles of 6 defects in Si and diamond by 26%, with every clear sign right. Most of those levels' shifts are largely the band's own. No other host was checked, and so no oxide or nitride.", "definitions": "Strain and stress are positive in tension. The conventional cell's a lies along x and its b in the plane of x and y, and tensors are listed as xx, yy, zz, yz, xz and xy. The elastic dipole is minus the formation energy's slope in the strain, with the atoms' chemical potentials fixed. The relaxation volume is that energy's slope in the pressure, where 1 Å³ is 6.24 meV/GPa. It's the crystal's change of volume at a fixed number of sites. An atom's listed neighbours are only its nearest, and may leave out bonds that are over about a tenth longer. A charged defect's values depend on where its electrons go, and have the Fermi level tied to the valence band's top unless they name the conduction band. Where a strain splits either edge, dipoles and slopes take its mean, while the series takes the highest valence state and the lowest conduction one. Under biaxial strain the crystal is a film on the named plane with a free face, and under uniaxial stress a bar along the named direction with free sides, both by linear elasticity. Slopes are for the printed orientation under each equivalent plane or direction. The series takes at each sign the one that lowers the energy most, as if the defect could turn. Each charge is oriented and turned by itself, so the difference of two charges' printed slopes needn't be a level's. The values hold only for the printed form and its copies under the host's symmetry. Any form on an unlike site or along an unlike bond (basal instead of along c, or the reverse) wasn't strained, though it can lie close in energy and have slopes of the other sign.", "notes": [], "host_crystal": {"space_group": "P6_3mc", "a_b_c_Å": {"HSE06": [3.073, 3.073, 10.056], "DD-r²SCAN": [3.069, 3.069, 10.048], "r²SCAN": [3.078, 3.078, 10.077]}, "volume_per_atom_Å3": {"HSE06": 10.28, "DD-r²SCAN": 10.25, "r²SCAN": 10.33}, "bulk_modulus_GPa": {"HSE06": 232, "DD-r²SCAN": 235, "r²SCAN": 227}, "elastic_constants_in_HSE06_GPa": {"C11": 528, "C12": 115, "C13": 57, "C33": 577, "C44": 171, "C66": 207}, "band_gap_eV": {"HSE06": 3.15, "DD-r²SCAN": 3.51, "r²SCAN": 2.61}, "gap_under_pressure_meV_per_GPa": {"HSE06": 2.3, "DD-r²SCAN": 3.0, "r²SCAN": 2.3, "G₀W₀": 4.4}, "dipole_to_add_per_unit_charge_for_the_conduction_band_in_HSE06_eV": [-2.6, -2.6, 6.8, 0.0, 0.0, 0.0]}, "states": [{"charge": 1, "net_spin_μB": 1, "structure_in_HSE06": {"point_group_within_0.04_Å": "m", "in_words": "One Ti has 1 O at 1.93 Å, 3 C at 1.97 to 2.00 Å and 1 C at 2.35 Å, and lies 0.27 Å from a site of Si, which in the perfect crystal has 4 neighbours at a mean 1.88 Å. One O lies between the sites, with 1 C at 1.36 Å, 1 Si at 1.69 Å and 1 Ti at 1.93 Å. One C has 1 O at 1.36 Å and 2 Si at 1.84 Å, and lies 0.50 Å from a site of C, which in the perfect crystal has 4 neighbours at a mean 1.88 Å. The host's other largest moves are Si by 0.36 Å. The largest moments, in μB, are 0.42 on C and 0.15 on Ti.", "nearest_atoms_Å": ["Ti -0.06 -0.03 -1.36", "C -0.52 -0.30 0.93", "O 0.58 0.33 0.43", "Si 1.74 1.01 1.45", "Si -1.84 0.85 1.47", "Si -0.18 -2.02 1.47", "C -0.09 1.89 -1.78", "C 1.59 -1.02 -1.78", "C -1.76 -1.01 -1.73"]}, "Bader_charges_and_volumes_in_HSE06": "Ti +1.90 e and 8.1 Å³; O -1.44 e and 9.7 Å³; C -0.91 e and 11.4 Å³; the perfect host's C -2.87 e and 16.3 Å³; the perfect host's Si +2.87 e and 4.3 Å³", "elastic_dipole_eV": {"HSE06": [32.8, 24.2, 4.7, -1.0, -1.7, 7.4], "DD-r²SCAN": [33.5, 24.7, 4.6, -1.0, -1.8, 7.6], "r²SCAN": [33.2, 24.5, 4.1, -0.9, -1.6, 7.6]}, "relaxation_volume_Å3": {"HSE06": 14.1, "DD-r²SCAN": 14.2, "r²SCAN": 14.5}, "relaxation_volume_with_the_Fermi_level_at_the_conduction_band_Å3": {"HSE06": 14.5, "DD-r²SCAN": 14.7, "r²SCAN": 14.8}, "slopes_of_the_formation_energy": {"meV_per_%_of_biaxial_strain": {"(0 0 1)": {"HSE06": -561, "DD-r²SCAN": -573, "r²SCAN": -570}}, "meV_per_%_of_strain_under_uniaxial_stress": {"[1 0 0], [1 1 0]": {"HSE06": -274, "DD-r²SCAN": -282, "r²SCAN": -281}, "[0 1 0]": {"HSE06": -119, "DD-r²SCAN": -123, "r²SCAN": -123}}}}, {"charge": 0, "net_spin_μB": 0, "structure_in_HSE06": {"point_group_within_0.1_Å": "m", "in_words": "One Ti has 1 O at 1.90 Å and 4 C at 2.00 to 2.03 Å, and lies on a site of Si, which in the perfect crystal has 4 neighbours at a mean 1.88 Å. One O lies between the sites, with 1 C at 1.39 Å, 1 Si at 1.62 Å and 1 Ti at 1.90 Å. One C has 1 O at 1.39 Å, 2 Si at 1.82 Å and 1 Ti at 2.03 Å, and lies 0.51 Å from a site of C, which in the perfect crystal has 4 neighbours at a mean 1.88 Å. The host's other largest moves are Si by 0.40 Å.", "nearest_atoms_Å": ["Ti -0.96 -0.56 0.51", "C 0.79 0.45 0.35", "O 0.18 0.10 -0.85", "Si 0.56 0.32 -2.41", "Si 2.27 -0.55 0.63", "Si 0.66 2.24 0.63", "C -2.57 0.41 -0.19", "C -0.93 -2.44 -0.19", "C -0.91 -0.53 2.54"]}, "Bader_charges_and_volumes_in_HSE06": "Ti +1.90 e and 8.0 Å³; O -1.45 e and 9.7 Å³; C -1.29 e and 11.6 Å³", "elastic_dipole_eV": {"HSE06": [17.1, 14.1, 33.1, 3.0, 5.3, 2.6], "DD-r²SCAN": [17.3, 14.2, 34.1, 3.2, 5.5, 2.7], "r²SCAN": [16.9, 13.9, 33.3, 3.1, 5.4, 2.6]}, "relaxation_volume_Å3": {"HSE06": 14.8, "DD-r²SCAN": 14.9, "r²SCAN": 15.1}, "slopes_of_the_formation_energy": {"meV_per_%_of_biaxial_strain": {"(0 0 1)": {"HSE06": -245, "DD-r²SCAN": -252, "r²SCAN": -249}}, "meV_per_%_of_strain_under_uniaxial_stress": {"[1 0 0], [1 1 0]": {"HSE06": -115, "DD-r²SCAN": -119, "r²SCAN": -118}, "[0 1 0]": {"HSE06": -61, "DD-r²SCAN": -63, "r²SCAN": -63}}}}, {"charge": -2, "net_spin_μB": 0, "structure_in_HSE06": {"point_group_within_0.1_Å": "m", "in_words": "One O lies between the sites, with 3 Si at 1.77 to 1.79 Å and 1 Ti at 1.89 Å. One Ti has 1 O at 1.89 Å and 4 C at 2.05 to 2.10 Å, and lies on a site of Si, which in the perfect crystal has 4 neighbours at a mean 1.88 Å.", "nearest_atoms_Å": ["O -0.76 0.44 0.36", "Ti 0.76 -0.44 -0.36", "Si -0.73 0.42 2.12", "Si -2.21 -0.42 -0.27", "Si -0.74 2.12 -0.27", "C -0.85 -1.50 -1.04", "C 0.87 1.49 -1.04", "C 2.47 -1.43 -0.97", "C 0.89 -0.52 1.74"]}, "Bader_charges_and_volumes_in_HSE06": "O -1.65 e and 8.5 Å³; Ti +1.95 e and 8.0 Å³", "elastic_dipole_eV": {"HSE06": [19.5, 18.8, 26.1, -0.4, 0.7, -0.6], "DD-r²SCAN": [20.0, 19.3, 26.5, -0.4, 0.7, -0.6], "r²SCAN": [19.3, 18.6, 25.9, -0.4, 0.7, -0.6]}, "relaxation_volume_Å3": {"HSE06": 14.8, "DD-r²SCAN": 15.0, "r²SCAN": 15.0}, "relaxation_volume_with_the_Fermi_level_at_the_conduction_band_Å3": {"HSE06": 14.1, "DD-r²SCAN": 14.0, "r²SCAN": 14.3}, "slopes_of_the_formation_energy": {"meV_per_%_of_biaxial_strain": {"(0 0 1)": {"HSE06": -331, "DD-r²SCAN": -345, "r²SCAN": -333}}, "meV_per_%_of_strain_under_uniaxial_stress": {"[1 0 0], [0 1 0]": {"HSE06": -135, "DD-r²SCAN": -142, "r²SCAN": -138}, "[1 1 0]": {"HSE06": -123, "DD-r²SCAN": -129, "r²SCAN": -125}}}}], "levels": [{"transition": "(+1/0)", "notes": ["In r²SCAN it lies outside the gap."], "above_the_valence_band_eV": {"HSE06": 0.13, "DD-r²SCAN": 0.3, "r²SCAN": -0.14}, "growth_of_its_distance_from_the_valence_band_meV_per_GPa": {"HSE06": 4, "DD-r²SCAN": 5, "r²SCAN": 4}, "growth_of_its_distance_from_the_conduction_band_meV_per_GPa": {"HSE06": -2, "DD-r²SCAN": -2, "r²SCAN": -2}}, {"transition": "(0/-2)", "above_the_valence_band_eV": {"DD-r²SCAN": 2.66, "r²SCAN": 2.09}, "growth_of_its_distance_from_the_valence_band_meV_per_GPa": {"HSE06": 0, "DD-r²SCAN": 0, "r²SCAN": 0}, "growth_of_its_distance_from_the_conduction_band_meV_per_GPa": {"HSE06": 2, "DD-r²SCAN": 3, "r²SCAN": 3}}], "agreement_of_the_methods": "Each of the defect's volumes and slopes has 3 methods. Of the 15 that aren't close to zero, they agree on every sign, and their range is a median 3% of the largest size. They agree on the order of the charges' volumes.", "series_in_HSE06": {"hydrostatic_pressure": {"volume_change_%": [-1.5, 0.0, 1.5], "pressure_GPa": [3.6, 0.0, -3.38], "band_gap_eV": [3.153, 3.146, 3.138], "charge_+1": {"change_in_formation_energy_meV": [311, 0, -302], "the_same_at_the_conduction_band_meV": [318, 0, -310], "mean_distance_from_Ti_to_its_1_nearest_O_Å": [1.928, 1.932, 1.938], "mean_distance_from_O_to_its_1_nearest_C_Å": [1.356, 1.358, 1.361]}, "charge_0": {"change_in_formation_energy_meV": [327, 0, -317], "mean_distance_from_Ti_to_its_1_nearest_O_Å": [1.891, 1.897, 1.902], "mean_distance_from_O_to_its_1_nearest_C_Å": [1.386, 1.389, 1.392]}, "charge_-2": {"change_in_formation_energy_meV": [327, 0, -318], "mean_distance_from_O_to_its_3_nearest_Si_Å": [1.779, 1.786, 1.792], "mean_distance_from_Ti_to_its_1_nearest_O_Å": [1.883, 1.887, 1.891]}, "(+1/0)_above_the_valence_band_eV": [0.141, 0.111]}, "biaxial_strain_on_(0 0 1)": {"strain_%": [-2.0, -1.0, 0.0, 1.0, 2.0], "stress_GPa": [-13.7, -6.58, 0.0, 6.06, 11.62], "volume_change_per_unit_strain": 1.8, "band_gap_eV": [2.986, 3.073, 3.146, 3.145, 3.042], "rise_of_the_valence_top_beyond_its_mean_slope_meV": [13, 3, 0, 64, 161], "charge_+1": {"change_in_formation_energy_meV": [1142, 567, 0, -497, -953], "the_same_at_the_conduction_band_meV": [982, 494, 0, -498, -1057], "mean_distance_from_Ti_to_its_1_nearest_O_Å": [1.891, 1.911, 1.932, 1.956, 1.981], "mean_distance_from_O_to_its_1_nearest_C_Å": [1.351, 1.355, 1.358, 1.361, 1.364]}, "charge_0": {"change_in_formation_energy_meV": [490, 246, 0, -245, -488], "mean_distance_from_Ti_to_its_1_nearest_O_Å": [1.909, 1.902, 1.897, 1.893, 1.89], "mean_distance_from_O_to_its_1_nearest_C_Å": [1.387, 1.388, 1.389, 1.39, 1.391]}, "charge_-2": {"change_in_formation_energy_meV": [627, 323, 0, -457, -983], "mean_distance_from_O_to_its_3_nearest_Si_Å": [1.77, 1.778, 1.786, 1.794, 1.802], "mean_distance_from_Ti_to_its_1_nearest_O_Å": [1.875, 1.881, 1.887, 1.894, 1.901]}, "notes": ["At -2% and -1%, (+1/0) lies in the valence band, so the charge +1 isn't stable in the gap there, though the supercell holds it."]}, "uniaxial_stress_along_[1 0 0]_unless_another_is_named": {"strain_%": [-1.0, 0.0, 1.0], "stress_GPa": [-5.12, 0.0, 4.87], "volume_change_per_unit_strain": 0.71, "band_gap_eV": [3.04, 3.146, 3.069], "rise_of_the_valence_top_beyond_its_mean_slope_meV": [55, 0, 50], "charge_+1": {"direction": ["[0 1 0]", null, "[1 0 0]"], "change_in_formation_energy_meV": [168, 0, -227], "the_same_at_the_conduction_band_meV": [62, 0, -304], "mean_distance_from_Ti_to_its_1_nearest_O_Å": [1.927, 1.932, 1.943], "mean_distance_from_O_to_its_1_nearest_C_Å": [1.357, 1.358, 1.36]}, "charge_0": {"direction": ["[0 1 0]", null, "[1 0 0]"], "change_in_formation_energy_meV": [56, 0, -118], "mean_distance_from_Ti_to_its_1_nearest_O_Å": [1.898, 1.897, 1.895], "mean_distance_from_O_to_its_1_nearest_C_Å": [1.389, 1.389, 1.39]}, "charge_-2": {"direction": ["[1 1 0]", null, "[1 0 0]"], "change_in_formation_energy_meV": [11, 0, -237], "mean_distance_from_O_to_its_3_nearest_Si_Å": [1.782, 1.786, 1.788], "mean_distance_from_Ti_to_its_1_nearest_O_Å": [1.886, 1.887, 1.891]}}}, "run_times": ["HSE06 relaxation and search for lower states of the perfect supercell, in the DFT code (400 atoms): 40 s on one H200.", "HSE06 relaxation and search for lower states, in the DFT code, 3 runs (401 atoms): 50 to 65 s each on one H100.", "HSE06 relaxations and searches for lower states under strain of the perfect supercell, in the DFT code, 3 runs (400 atoms): 72 to 78 s each on one H200.", "HSE06 relaxations and searches for lower states under strain of the perfect supercell, in the DFT code, 2 runs (400 atoms): 73 to 140 s each on one H100.", "HSE06 relaxations and searches for lower states under strain, in the DFT code, 3 runs (401 atoms): 318 to 327 s each on one H100.", "DD-r²SCAN relaxation and search for lower states of the perfect supercell, in the DFT code (400 atoms): 55 s on one H200.", "DD-r²SCAN relaxation and search for lower states, in the DFT code, 3 runs (401 atoms): 61 to 72 s each on one H100.", "r²SCAN relaxation and search for lower states of the perfect supercell, in the DFT code (400 atoms): 135 s on 16 vCPUs (AMD EPYC).", "r²SCAN relaxation and search for lower states, in the DFT code, 3 runs (401 atoms): 301 to 598 s each on 16 vCPUs (AMD EPYC 9755)."]}